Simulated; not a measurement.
{"material": "Ia-3 Sc₂O₃(110) on P-4m2 AlGaAs₂(112) [zincblende (110)]", "family": "junctions of semiconductors and insulators", "design": {"substrate": "AlGaAs2", "film": "Sc2O3", "fit": 1}, "method": "One abrupt interface between two stoichiometric slabs in vacuum, at 0 K, with the film strained to the substrate. Indices are on the axes of each space group's standard setting. Each crystal was relaxed beforehand in r²SCAN+rVV10 in VASP. The learned potential PET-MAD ranked its faces and endings, and with D3 chose the arrangement, and but for magnetic metals and some other magnets set the film's thinning and inner displacements and each slab's far face, which DFT holds as they are. r²SCAN+rVV10 in our DFT code (PAW, 480 eV, dipole correction) relaxed up to 6 Å on each side of the interface, and the same atoms of each slab alone, for up to three pairs of endings. The values are those of the pair with the highest work of separation less the cost of its two cuts, which is the potential's less what the bare slabs gain in DFT. Band edges are those of the unstrained bulk crystals in HSE06, plus any spin–orbit shift from r²SCAN in VASP, lined up by the atoms' potentials in each slab's middle, and followed to the interface along any field there.", "check_against_measurements": {"summary": "The valence offsets were compared with published measurements on 103 pairs, whatever face was measured, and the conduction offsets on 40, many of them derived from measured gaps. They were 0.91 and 0.93 eV off (root mean square). Half of the valence offsets were within 0.38 eV, but 19 missed by over 1 eV, and the worst by 3.9 eV. Sorted afterwards, those with a face that is said to be made neutral by a partly filled plane, or with a warning of a field, did no better than predicting no change, and those with a gap of over 6 eV were about 1.2 eV off. The work and the dipole are unchecked. About a fifth of the library was added after this comparison: most of its magnets, ordered alloys and semimetals, every crystal of over 24 atoms, and those with Pr, Nd or a noble gas.", "properties": {"valence offset": {"bar": "missed, with a mean error in a change of 0.92 eV, against a bar of 0.35 and 1.76 for predicting no change", "least_change_taken_as_resolved": "0.95 eV"}, "conduction offset": {"bar": "missed, with a mean error in a change of 0.70 eV, against a bar of 0.35 and 1.42 for predicting no change", "least_change_taken_as_resolved": "0.95 eV"}}}, "warnings": ["AlGaAs₂ is a small ordered cell, which stands for a crystal whose mixed atoms are usually disordered. Its gap and band edges may differ from a random one's by a few tenths of an eV.", "Only those faces of Sc₂O₃ that have small cells were tried, so it may have one of lower energy.", "Nothing tests how far the two crystals would react in time, or whether this interface could be grown. Other faces, endings or oxygen contents can give very different values."], "caution": "Some of these results are doubtful; see the notes after them.", "substrate": {"formula": "AlGaAs2", "space_group": "P-4m2", "lattice_lengths_A": [3.996, 3.996, 5.672], "face": "(112)", "cells_in_the_ending": 1, "outer_planes_before_relaxing": "AlGaAs₂, AlGaAs₂ at 2.0 Å", "on_the_relaxed_bare_face": "each element's outermost atom lies at a depth of 0.0 Å for As, 0.7 Å for Ga and 0.7 Å for Al", "hse06_gap_eV": 1.75, "r2scan_rvv10_gap_without_spin_orbit_coupling_eV": 1.46, "spin_orbit_coupling_included": true, "bare_ionisation_energy_eV": 5.47, "bare_electron_affinity_eV": 3.72}, "film": {"formula": "Sc2O3", "space_group": "Ia-3", "lattice_lengths_A": [9.841, 9.841, 9.841], "face": "(110)", "cells_in_the_ending": 1, "outer_planes_before_relaxing": "Sc₃O₃, ScO₃ at 0.4 Å, ScO₃ at 1.8 Å, Sc₃O₂ at 2.1 Å", "on_the_relaxed_bare_face": "each element's outermost atom lies at a depth of 0.0 Å for O and 0.1 Å for Sc", "note": "The lattice lengths are the unstrained crystal's, and the bare levels the strained film's.", "hse06_gap_eV": 5.69, "r2scan_rvv10_gap_without_spin_orbit_coupling_eV": 4.42, "spin_orbit_coupling_included": false, "bare_ionisation_energy_eV": 6.5, "bare_electron_affinity_eV": 0.81}, "fit": "2 cells of Sc₂O₃(110) on 3 of AlGaAs₂(112), with [001] along [20-1], in 135.7 Å² and 372 atoms; the film is strained by −0.4% and −0.5% in the plane and +0.5% along its normal", "values": {"valence_offset_eV": -3.19, "conduction_offset_eV": 0.74, "work_of_separation_J_per_m2": 0.84, "shortest_distance_across_A": 1.79, "interface_dipole_eV": -2.16, "alignment": "straddling (type I), with the lower conduction edge in AlGaAs₂ and the higher valence edge in AlGaAs₂"}, "standard_errors": {}, "definitions": {"valence_offset_eV": "The film's valence edge less the substrate's.", "conduction_offset_eV": "The film's conduction edge less the substrate's.", "work_of_separation_J_per_m2": "The energy to part the interface into two relaxed slabs, with the film still strained.", "shortest_distance_across_A": "The shortest distance between an atom of the substrate and one of the film.", "interface_dipole_eV": "How far joining raises the film's levels against the substrate's, from where a common vacuum level puts them."}, "search": ["the learned potential PET-MAD, with D3's dispersion, relaxed 32 placings of 2 pairs of endings, and has a work of separation of 0.87 J/m² for this one", "AlGaAs₂ ends, before relaxing and in one cell of its face, in AlGaAs₂, AlGaAs₂ at 2.0 Å", "Sc₂O₃ ends, before relaxing and in one cell of its face, in Sc₃O₃, ScO₃ at 0.4 Å, ScO₃ at 1.8 Å, Sc₃O₂ at 2.1 Å", "AlGaAs₂'s indices are on its ordered cell's axes, and its (112) is the (110) face of its parent zincblende"], "other_endings": ["in the same DFT with Sc₂O₃ ending in ScO₃, Sc₃O₂ at 0.4 Å, O at 0.6 Å, Sc₃O₃ at 2.0 Å, which ranks 0.15 J/m² behind: valence offset −2.44 eV, conduction offset +1.49 eV, dipole −1.25 eV and work of separation 0.69 J/m², with a bare ionisation energy of 6.65 eV for Sc₂O₃ and O–Al nearest across (its joined cell's furthest atom, of O, moved 0.78 Å)"], "bonding": "shortest distance across 1.79 Å (O–Al, the film's atom first); contacts within 1.17 times their covalent radii and 0.7 Å of both atoms' shortest: O–Al 2.2 per nm² at 1.79–1.81 Å, O–Ga 0.7 per nm² at 1.92 Å, Sc–As 5.2 per nm² at 2.64–3.23 Å", "structure": {"cell_A": [[5.651, 8.007, 0.0], [-11.302, 8.007, 0.0], [0.0, 0.0, 56.0]], "symbols": "As Ga Al As As Ga Al As As Ga Al As As Ga Al As As Ga Al As As Ga Al As As Ga Al As As Ga Al As As Ga Al As As Ga Al As As Ga Al As As Ga Al As As Ga Al As As Ga Al As As Ga Al As As Ga Al As As Ga Al As As Ga Al As As Ga Al As As Ga Al As As Ga Al As As Ga Al As As Ga Al As As Ga Al As As Ga Al As As Ga Al As As Ga Al As As Ga Al As As Ga Al As As Ga Al As As Ga Al As As Ga Al As As Ga Al As O Sc O O Sc Sc O Sc O O Sc O O O Sc Sc O O O Sc O Sc O O Sc Sc O Sc O O Sc O O O Sc Sc O O O Sc O Sc O O Sc Sc O Sc O O Sc O O O Sc Sc O O O Sc O Sc O O Sc Sc O Sc O O Sc O O O Sc Sc O O O Sc O Sc O O Sc Sc O Sc O O Sc O O O Sc Sc O O O Sc O Sc O O Sc Sc O Sc O O Sc O O O Sc Sc O O O Sc O Sc O O Sc Sc O Sc O O Sc O O O Sc Sc O O O Sc O Sc O O Sc Sc O Sc O O Sc O O O Sc Sc O O O Sc O Sc O O Sc Sc O Sc O O Sc O O O Sc Sc O O O Sc O Sc O O Sc Sc O Sc O O Sc O O O Sc Sc O O O Sc O Sc O O Sc Sc O Sc O O Sc O O O Sc Sc O O O Sc O Sc O O Sc Sc O Sc O O Sc O O O Sc Sc O O O Sc", "substrate_atoms": 132, "positions_from_the_learned_potential_A": [[-1.61, 9.97, 6.95], [-6.07, 11.96, 7.63], [5.23, 7.97, 7.62], [-7.23, 5.96, 6.96], [-9.88, 7.96, 9.19], [-2.81, 9.96, 9.11], [-2.81, 13.97, 9.08], [-4.23, 11.97, 9.21], [-7.1, 5.95, 11.15], [-5.67, 15.96, 11.2], [-5.66, 11.97, 11.2], [-1.43, 9.97, 11.17], [-4.24, 11.96, 13.18], [-2.83, 13.96, 13.18], [-2.83, 9.96, 13.18], [-9.89, 7.96, 13.18], [-1.41, 9.96, 15.18], [-5.65, 11.97, 15.18], [-5.65, 15.97, 15.18], [-7.06, 5.96, 15.19], [-9.89, 7.97, 17.18], [-2.83, 9.97, 17.19], [-2.83, 13.97, 17.19], [-4.24, 11.98, 17.19], [-7.06, 5.97, 19.18], [-5.65, 15.98, 19.19], [-5.65, 11.98, 19.19], [-1.41, 9.98, 19.19], [-4.24, 11.99, 21.19], [-2.83, 13.99, 21.19], [-2.83, 9.99, 21.19], [-9.89, 7.99, 21.19], [-1.41, 9.95, 23.15], [-5.67, 12.03, 23.2], [-5.65, 15.97, 23.18], [-7.04, 5.98, 23.15], [-9.76, 8.02, 25.08], [-2.87, 10.03, 25.11], [-2.76, 13.96, 25.15], [-4.22, 12.05, 25.17], [-7.11, 5.88, 27.2], [-5.94, 7.92, 26.71], [-5.37, 12.19, 27.35], [-1.77, 9.91, 27.24], [-7.26, 9.97, 6.95], [-0.42, 3.95, 7.63], [-0.42, 7.97, 7.62], [4.07, 5.96, 6.96], [1.42, 7.96, 9.19], [-8.46, 9.96, 9.11], [2.84, 5.96, 9.08], [1.42, 3.96, 9.21], [-7.1, 13.96, 11.15], [-0.02, 7.95, 11.2], [-0.01, 3.96, 11.2], [-7.08, 9.97, 11.17], [1.41, 3.95, 13.18], [2.83, 5.95, 13.18], [-8.48, 9.96, 13.18], [1.41, 7.96, 13.18], [-7.06, 9.96, 15.18], [0.0, 3.96, 15.18], [-0.0, 7.96, 15.18], [-7.06, 13.97, 15.19], [1.41, 7.97, 17.18], [-8.48, 9.97, 17.19], [2.83, 5.97, 17.19], [1.41, 3.97, 17.19], [-7.06, 13.98, 19.18], [-0.0, 7.98, 19.19], [0.0, 3.97, 19.19], [-7.06, 9.98, 19.19], [1.41, 3.98, 21.19], [2.83, 5.98, 21.19], [-8.48, 9.99, 21.19], [1.41, 7.99, 21.19], [-7.1, 10.03, 23.19], [0.06, 3.96, 23.3], [0.0, 7.94, 23.17], [4.19, 5.99, 23.24], [1.46, 7.94, 25.15], [-8.45, 10.12, 25.27], [2.87, 5.9, 25.35], [1.32, 4.0, 25.47], [4.18, 5.95, 27.39], [-5.63, 15.93, 26.92], [-0.37, 3.97, 27.48], [-6.83, 10.08, 27.1], [-1.61, 1.96, 6.95], [-0.42, 11.96, 7.63], [-6.07, 7.97, 7.62], [-1.58, 5.96, 6.96], [-4.23, 7.96, 9.19], [2.84, 9.96, 9.11], [-2.81, 5.96, 9.08], [-4.23, 3.96, 9.21], [-1.45, 5.95, 11.15], [-5.67, 7.95, 11.2], [-0.01, 11.97, 11.2], [-1.43, 1.96, 11.17], [-4.24, 3.95, 13.18], [-2.83, 5.95, 13.18], [2.83, 9.96, 13.18], [-4.24, 7.96, 13.18], [-1.41, 1.96, 15.18], [0.0, 11.97, 15.18], [-5.65, 7.96, 15.18], [-1.41, 5.96, 15.19], [-4.24, 7.97, 17.18], [2.83, 9.97, 17.19], [-2.83, 5.97, 17.19], [-4.24, 3.97, 17.19], [-1.41, 5.97, 19.18], [-5.65, 7.98, 19.19], [0.0, 11.98, 19.19], [-1.41, 1.97, 19.19], [-4.24, 3.98, 21.19], [-2.83, 5.98, 21.19], [2.83, 9.99, 21.19], [-4.24, 7.99, 21.19], [-1.38, 1.97, 23.18], [-0.01, 11.95, 23.19], [-5.71, 8.01, 23.12], [-1.41, 5.94, 23.18], [-4.21, 7.95, 25.04], [2.86, 9.95, 25.18], [-2.93, 5.89, 25.09], [-4.29, 3.87, 25.21], [-1.64, 6.02, 27.08], [-0.44, 8.02, 26.61], [-0.15, 11.77, 27.16], [-1.61, 1.92, 27.27], [-0.33, 7.59, 49.05], [-0.64, 3.35, 48.8], [-3.05, 9.38, 48.97], [2.83, 6.1, 48.85], [-3.78, 5.5, 48.62], [-9.41, 9.47, 48.63], [-1.79, 5.07, 48.83], [1.6, 7.67, 48.46], [-7.36, 9.72, 48.47], [1.27, 3.55, 48.49], [-1.13, 6.6, 47.45], [-7.2, 12.26, 47.21], [-1.54, 2.8, 47.14], [-3.26, 6.73, 47.16], [-3.58, 8.8, 47.06], [2.08, 4.83, 47.14], [2.89, 8.4, 46.89], [-1.43, 8.68, 46.86], [0.88, 6.52, 46.91], [-6.43, 10.34, 46.8], [1.15, 3.63, 45.65], [-3.55, 5.37, 45.51], [-1.41, 5.57, 45.57], [0.88, 9.37, 45.36], [-0.93, 3.53, 45.27], [1.89, 7.52, 45.29], [2.89, 5.67, 45.25], [-9.62, 9.67, 45.05], [-3.28, 9.49, 45.05], [-3.04, 3.44, 44.97], [1.69, 4.67, 43.82], [2.89, 8.52, 43.73], [-3.28, 6.32, 43.72], [0.9, 6.66, 43.66], [-1.14, 6.24, 43.57], [-6.78, 10.25, 43.57], [-1.42, 8.3, 43.47], [-0.34, 4.24, 43.42], [-8.81, 10.81, 43.41], [-3.56, 8.39, 43.32], [-5.98, 11.53, 42.14], [2.09, 7.39, 42.07], [2.62, 5.3, 42.07], [-0.19, 1.85, 41.9], [-9.41, 9.53, 41.82], [-3.76, 5.53, 41.82], [1.15, 9.2, 41.75], [-1.13, 3.67, 41.57], [-1.66, 5.76, 41.57], [-4.36, 7.53, 41.5], [-6.78, 10.67, 40.32], [-1.54, 8.26, 40.24], [1.3, 6.81, 40.23], [-8.92, 10.76, 40.17], [2.09, 4.82, 40.07], [-3.56, 8.81, 40.07], [0.06, 4.4, 39.98], [-7.06, 12.74, 39.92], [-1.93, 2.53, 39.91], [-0.73, 6.39, 39.82], [3.98, 7.63, 38.65], [-0.73, 9.39, 38.57], [-7.06, 9.58, 38.57], [-1.93, 5.38, 38.4], [1.89, 7.53, 38.32], [-0.93, 3.53, 38.32], [0.07, 1.67, 38.25], [-6.79, 13.67, 38.07], [2.37, 5.48, 38.08], [-0.19, 7.43, 38.0], [-3.96, 8.67, 36.83], [0.06, 4.52, 36.74], [-8.93, 10.33, 36.73], [-1.93, 2.66, 36.67], [-6.79, 10.24, 36.58], [-1.13, 6.25, 36.57], [-7.07, 12.3, 36.48], [2.48, 8.25, 36.42], [-3.15, 6.8, 36.41], [2.09, 4.38, 36.32], [-0.33, 7.53, 35.15], [-0.74, 3.38, 35.08], [-3.03, 9.3, 35.07], [2.64, 5.86, 34.9], [-3.76, 5.53, 34.83], [-9.41, 9.53, 34.83], [-1.68, 5.2, 34.75], [1.7, 7.68, 34.58], [-7.32, 9.76, 34.58], [1.29, 3.53, 34.5], [-1.12, 6.65, 33.37], [-7.2, 12.24, 33.3], [-1.5, 2.81, 33.17], [-3.26, 6.76, 33.19], [-3.58, 8.8, 33.13], [2.09, 4.87, 33.14], [2.88, 8.43, 32.99], [-1.41, 8.74, 32.95], [0.89, 6.57, 32.96], [-6.39, 10.38, 32.89], [1.12, 3.73, 31.68], [-3.52, 5.42, 31.59], [-1.37, 5.52, 31.62], [0.85, 9.6, 31.34], [-0.91, 3.53, 31.28], [1.86, 7.53, 31.3], [2.91, 5.71, 31.35], [-9.57, 9.87, 31.16], [-3.32, 9.49, 31.14], [-2.94, 3.48, 30.92], [1.79, 4.74, 29.92], [2.83, 8.61, 29.91], [-3.26, 6.49, 29.93], [0.86, 6.56, 29.87], [-1.11, 6.35, 29.72], [-6.83, 10.18, 29.75], [-1.38, 8.32, 29.78], [-0.17, 4.19, 29.25], [-8.69, 10.93, 29.64], [-3.52, 8.34, 29.51], [-8.8, 7.59, 49.05], [-3.47, 11.36, 48.8], [-0.22, 1.38, 48.97], [-5.65, 6.1, 48.85], [-6.61, 13.5, 48.62], [-0.93, 9.47, 48.63], [-4.61, 13.07, 48.83], [-6.87, 7.67, 48.46], [1.11, 9.72, 48.47], [-1.55, 11.56, 48.49], [-3.96, 14.6, 47.45], [-4.37, 4.25, 47.21], [-4.37, 10.81, 47.14], [-6.08, 14.73, 47.16], [-0.75, 0.8, 47.06], [-6.4, 4.83, 47.14], [-5.59, 8.4, 46.89], [-9.91, 8.68, 46.86], [-7.6, 6.52, 46.91], [2.05, 10.34, 46.8], [-1.67, 11.64, 45.65], [-6.37, 13.38, 45.51], [-4.24, 13.57, 45.57], [-7.6, 9.37, 45.36], [-3.76, 11.54, 45.27], [-6.58, 7.52, 45.29], [-5.58, 5.67, 45.25], [-1.15, 9.67, 45.05], [-0.46, 1.48, 45.05], [-5.87, 11.44, 44.97], [-1.13, 12.68, 43.82], [-5.59, 8.52, 43.73], [-6.11, 14.33, 43.72], [-7.58, 6.66, 43.66], [-3.96, 14.25, 43.57], [1.69, 10.25, 43.57], [-9.89, 8.3, 43.47], [-3.17, 12.25, 43.42], [-0.33, 10.81, 43.41], [4.92, 8.39, 43.32], [-3.15, 3.53, 42.14], [-6.39, 7.39, 42.07], [-5.85, 5.3, 42.07], [-3.01, 9.86, 41.9], [-0.93, 9.53, 41.82], [-6.58, 13.53, 41.82], [-7.33, 9.2, 41.75], [-3.95, 11.68, 41.57], [-4.49, 13.76, 41.57], [4.11, 7.53, 41.5], [1.69, 10.67, 40.32], [-10.01, 8.26, 40.24], [-7.18, 6.81, 40.23], [-0.45, 10.76, 40.17], [-6.38, 4.82, 40.07], [-0.73, 0.81, 40.07], [-2.76, 12.4, 39.98], [-4.23, 4.73, 39.92], [-4.76, 10.54, 39.91], [-3.56, 14.4, 39.82], [-4.5, 7.63, 38.65], [-9.21, 9.39, 38.57], [1.41, 9.58, 38.57], [-4.76, 13.39, 38.4], [-6.58, 7.53, 38.32], [-3.76, 11.53, 38.32], [-2.76, 9.68, 38.25], [-3.96, 5.67, 38.07], [-6.1, 5.48, 38.08], [-8.67, 7.43, 38.0], [4.52, 8.67, 36.83], [-2.76, 12.53, 36.74], [-0.46, 10.33, 36.73], [-4.75, 10.66, 36.67], [1.69, 10.24, 36.58], [-3.96, 14.25, 36.57], [-4.24, 4.3, 36.48], [-5.99, 8.25, 36.42], [-5.98, 14.81, 36.41], [-0.73, 12.39, 36.32], [-8.8, 7.53, 35.15], [-3.56, 11.39, 35.08], [-0.2, 1.29, 35.07], [-5.84, 5.86, 34.9], [-6.58, 13.53, 34.83], [-0.93, 9.53, 34.83], [-4.5, 13.21, 34.75], [-6.78, 7.68, 34.58], [1.16, 9.76, 34.58], [-1.54, 11.53, 34.5], [-3.94, 14.66, 33.34], [-4.36, 4.25, 33.22], [-4.35, 10.82, 33.21], [-6.09, 14.78, 33.25], [-0.71, 0.8, 33.09], [-6.39, 4.83, 33.1], [-5.58, 8.4, 33.02], [-9.88, 8.75, 32.92], [-7.55, 6.51, 32.97], [2.11, 10.4, 32.86], [-1.71, 11.68, 31.28], [-6.37, 13.39, 31.7], [-4.22, 13.43, 31.68], [-7.6, 9.34, 31.46], [-3.88, 11.51, 31.3], [-6.59, 7.53, 31.32], [-5.55, 5.71, 31.3], [-1.18, 9.63, 31.19], [-0.31, 1.53, 31.0], [-5.92, 11.4, 31.04], [-6.64, 4.91, 29.85], [-5.56, 8.53, 29.76], [-5.99, 14.68, 30.3], [-7.85, 6.5, 30.11], [-4.13, 14.29, 29.55], [1.83, 10.29, 29.65], [-10.32, 8.01, 28.56], [-4.36, 12.4, 28.81], [0.41, 11.62, 28.85], [4.75, 8.32, 29.51]], "relaxed_positions_A": [[-1.61, 9.97, 6.95], [-6.07, 11.96, 7.63], [5.23, 7.97, 7.62], [-7.23, 5.96, 6.96], [-9.88, 7.96, 9.19], [-2.81, 9.96, 9.11], [-2.81, 13.97, 9.08], [-4.23, 11.97, 9.21], [-7.1, 5.95, 11.15], [-5.67, 15.96, 11.2], [-5.66, 11.97, 11.2], [-1.43, 9.97, 11.17], [-4.24, 11.96, 13.18], [-2.83, 13.96, 13.18], [-2.83, 9.96, 13.18], [-9.89, 7.96, 13.18], [-1.41, 9.96, 15.18], [-5.65, 11.97, 15.18], [-5.65, 15.97, 15.18], [-7.06, 5.96, 15.19], [-9.89, 7.97, 17.18], [-2.83, 9.97, 17.19], [-2.83, 13.97, 17.19], [-4.24, 11.98, 17.19], [-7.06, 5.97, 19.18], [-5.65, 15.98, 19.19], [-5.65, 11.98, 19.19], [-1.41, 9.98, 19.19], [-4.24, 11.99, 21.19], [-2.83, 13.99, 21.19], [-2.83, 9.99, 21.19], [-9.89, 7.99, 21.19], [-1.4, 9.95, 23.16], [-5.67, 12.04, 23.19], [-5.64, 15.98, 23.19], [-7.03, 5.98, 23.14], [-9.74, 8.03, 25.1], [-2.88, 10.02, 25.1], [-2.75, 13.96, 25.13], [-4.23, 12.04, 25.18], [-7.14, 5.89, 27.2], [-5.95, 7.94, 26.77], [-5.32, 12.17, 27.38], [-1.81, 9.94, 27.26], [-7.26, 9.97, 6.95], [-0.42, 3.95, 7.63], [-0.42, 7.97, 7.62], [4.07, 5.96, 6.96], [1.42, 7.96, 9.19], [-8.46, 9.96, 9.11], [2.84, 5.96, 9.08], [1.42, 3.96, 9.21], [-7.1, 13.96, 11.15], [-0.02, 7.95, 11.2], [-0.01, 3.96, 11.2], [-7.08, 9.97, 11.17], [1.41, 3.95, 13.18], [2.83, 5.95, 13.18], [-8.48, 9.96, 13.18], [1.41, 7.96, 13.18], [-7.06, 9.96, 15.18], [0.0, 3.96, 15.18], [0.0, 7.96, 15.18], [-7.06, 13.97, 15.19], [1.41, 7.97, 17.18], [-8.48, 9.97, 17.19], [2.83, 5.97, 17.19], [1.41, 3.97, 17.19], [-7.06, 13.98, 19.18], [0.0, 7.98, 19.19], [0.0, 3.97, 19.19], [-7.06, 9.98, 19.19], [1.41, 3.98, 21.19], [2.83, 5.98, 21.19], [-8.48, 9.99, 21.19], [1.41, 7.99, 21.19], [-7.09, 10.04, 23.19], [0.06, 3.97, 23.29], [0.0, 7.94, 23.18], [4.19, 6.0, 23.24], [1.46, 7.94, 25.19], [-8.44, 10.14, 25.25], [2.9, 5.92, 25.38], [1.33, 4.02, 25.48], [4.25, 5.98, 27.41], [-5.57, 15.99, 26.96], [-0.37, 3.98, 27.47], [-6.82, 10.12, 27.08], [-1.61, 1.96, 6.95], [-0.42, 11.96, 7.63], [-6.07, 7.97, 7.62], [-1.58, 5.96, 6.96], [-4.23, 7.96, 9.19], [2.84, 9.96, 9.11], [-2.81, 5.96, 9.08], [-4.23, 3.96, 9.21], [-1.45, 5.95, 11.15], [-5.67, 7.95, 11.2], [-0.01, 11.97, 11.2], [-1.43, 1.96, 11.17], [-4.24, 3.95, 13.18], [-2.83, 5.95, 13.18], [2.83, 9.96, 13.18], [-4.24, 7.96, 13.18], [-1.41, 1.96, 15.18], [0.0, 11.97, 15.18], [-5.65, 7.96, 15.18], [-1.41, 5.96, 15.19], [-4.24, 7.97, 17.18], [2.83, 9.97, 17.19], [-2.83, 5.97, 17.19], [-4.24, 3.97, 17.19], [-1.41, 5.97, 19.18], [-5.65, 7.98, 19.19], [0.0, 11.98, 19.19], [-1.41, 1.97, 19.19], [-4.24, 3.98, 21.19], [-2.83, 5.98, 21.19], [2.83, 9.99, 21.19], [-4.24, 7.99, 21.19], [-1.38, 1.98, 23.19], [-0.0, 11.96, 23.18], [-5.7, 8.02, 23.14], [-1.41, 5.94, 23.17], [-4.23, 7.95, 25.08], [2.84, 9.96, 25.16], [-2.93, 5.91, 25.08], [-4.3, 3.89, 25.22], [-1.64, 6.03, 27.08], [-0.44, 8.06, 26.67], [-0.18, 11.79, 27.15], [-1.62, 1.93, 27.27], [-0.33, 7.58, 49.04], [-0.65, 3.34, 48.79], [-3.06, 9.38, 48.96], [2.82, 6.1, 48.83], [-3.79, 5.49, 48.6], [-9.42, 9.47, 48.62], [-1.79, 5.06, 48.81], [1.6, 7.67, 48.45], [-7.37, 9.71, 48.46], [1.27, 3.54, 48.47], [-1.14, 6.59, 47.44], [-7.21, 12.25, 47.2], [-1.55, 2.8, 47.12], [-3.26, 6.72, 47.15], [-3.58, 8.8, 47.04], [2.07, 4.82, 47.12], [2.88, 8.39, 46.88], [-1.44, 8.67, 46.84], [0.87, 6.52, 46.9], [-6.43, 10.33, 46.79], [1.14, 3.63, 45.63], [-3.56, 5.36, 45.5], [-1.42, 5.56, 45.56], [0.87, 9.37, 45.35], [-0.94, 3.52, 45.26], [1.89, 7.51, 45.27], [2.89, 5.66, 45.23], [-9.63, 9.67, 45.03], [-3.29, 9.48, 45.03], [-3.05, 3.43, 44.96], [1.69, 4.66, 43.81], [2.88, 8.52, 43.72], [-3.29, 6.32, 43.71], [0.89, 6.65, 43.65], [-1.14, 6.23, 43.56], [-6.79, 10.24, 43.55], [-1.42, 8.29, 43.46], [-0.35, 4.24, 43.4], [-8.81, 10.8, 43.39], [-3.57, 8.38, 43.3], [-5.99, 11.53, 42.13], [2.08, 7.38, 42.06], [2.62, 5.29, 42.05], [-0.19, 1.85, 41.88], [-9.42, 9.52, 41.81], [-3.77, 5.52, 41.81], [1.14, 9.2, 41.73], [-1.14, 3.67, 41.56], [-1.67, 5.75, 41.56], [-4.37, 7.52, 41.48], [-6.79, 10.67, 40.31], [-1.54, 8.25, 40.22], [1.29, 6.81, 40.21], [-8.93, 10.76, 40.15], [2.09, 4.81, 40.06], [-3.57, 8.81, 40.06], [0.06, 4.39, 39.96], [-7.07, 12.73, 39.9], [-1.94, 2.53, 39.89], [-0.74, 6.38, 39.81], [3.97, 7.62, 38.63], [-0.74, 9.39, 38.56], [-7.07, 9.58, 38.56], [-1.94, 5.38, 38.38], [1.89, 7.52, 38.31], [-0.94, 3.52, 38.31], [0.06, 1.67, 38.24], [-6.79, 13.67, 38.06], [2.37, 5.47, 38.06], [-0.2, 7.43, 37.99], [-3.96, 8.67, 36.81], [0.06, 4.51, 36.72], [-8.94, 10.32, 36.71], [-1.93, 2.65, 36.66], [-6.79, 10.24, 36.56], [-1.14, 6.24, 36.56], [-7.08, 12.3, 36.46], [2.48, 8.24, 36.41], [-3.16, 6.8, 36.4], [2.09, 4.38, 36.31], [-0.33, 7.52, 35.13], [-0.74, 3.38, 35.06], [-3.03, 9.29, 35.06], [2.63, 5.85, 34.89], [-3.77, 5.52, 34.81], [-9.42, 9.52, 34.81], [-1.68, 5.19, 34.74], [1.69, 7.67, 34.56], [-7.32, 9.76, 34.57], [1.28, 3.52, 34.49], [-1.13, 6.65, 33.35], [-7.2, 12.23, 33.3], [-1.5, 2.81, 33.17], [-3.26, 6.76, 33.19], [-3.58, 8.81, 33.08], [2.09, 4.85, 33.11], [2.88, 8.43, 32.98], [-1.41, 8.74, 32.93], [0.88, 6.56, 32.95], [-6.39, 10.37, 32.86], [1.14, 3.7, 31.65], [-3.51, 5.41, 31.59], [-1.37, 5.51, 31.63], [0.85, 9.59, 31.32], [-0.9, 3.53, 31.27], [1.84, 7.53, 31.29], [2.92, 5.7, 31.34], [-9.59, 9.82, 31.07], [-3.31, 9.49, 31.11], [-2.94, 3.46, 30.92], [1.8, 4.73, 29.9], [2.82, 8.6, 29.91], [-3.26, 6.47, 29.94], [0.85, 6.55, 29.88], [-1.11, 6.32, 29.71], [-6.83, 10.16, 29.72], [-1.37, 8.29, 29.77], [-0.17, 4.19, 29.25], [-8.69, 10.92, 29.62], [-3.5, 8.32, 29.47], [-8.81, 7.58, 49.04], [-3.47, 11.35, 48.79], [-0.23, 1.37, 48.96], [-5.66, 6.1, 48.83], [-6.62, 13.5, 48.6], [-0.94, 9.47, 48.62], [-4.62, 13.07, 48.81], [-6.88, 7.67, 48.45], [1.11, 9.71, 48.46], [-1.56, 11.55, 48.47], [-3.96, 14.6, 47.44], [-4.38, 4.24, 47.2], [-4.37, 10.8, 47.12], [-6.09, 14.73, 47.15], [-0.76, 0.79, 47.04], [-6.4, 4.82, 47.12], [-5.59, 8.39, 46.88], [-9.91, 8.67, 46.84], [-7.6, 6.52, 46.9], [2.04, 10.33, 46.79], [-1.68, 11.63, 45.63], [-6.38, 13.37, 45.5], [-4.24, 13.57, 45.56], [-7.61, 9.37, 45.35], [-3.77, 11.53, 45.26], [-6.59, 7.51, 45.27], [-5.59, 5.66, 45.23], [-1.15, 9.67, 45.03], [-0.46, 1.47, 45.03], [-5.87, 11.44, 44.96], [-1.14, 12.67, 43.81], [-5.59, 8.52, 43.72], [-6.11, 14.32, 43.71], [-7.59, 6.65, 43.65], [-3.97, 14.24, 43.56], [1.69, 10.24, 43.55], [-9.9, 8.29, 43.46], [-3.17, 12.24, 43.4], [-0.34, 10.8, 43.39], [4.91, 8.38, 43.3], [-3.16, 3.52, 42.13], [-6.39, 7.38, 42.06], [-5.86, 5.29, 42.05], [-3.02, 9.85, 41.88], [-0.94, 9.52, 41.81], [-6.59, 13.53, 41.81], [-7.34, 9.2, 41.73], [-3.96, 11.67, 41.56], [-4.5, 13.76, 41.56], [4.11, 7.52, 41.48], [1.69, 10.67, 40.31], [-10.02, 8.25, 40.22], [-7.18, 6.81, 40.21], [-0.45, 10.76, 40.15], [-6.39, 4.81, 40.06], [-0.74, 0.8, 40.06], [-2.77, 12.4, 39.96], [-4.24, 4.72, 39.9], [-4.76, 10.53, 39.89], [-3.57, 14.39, 39.81], [-4.5, 7.62, 38.63], [-9.21, 9.39, 38.56], [1.41, 9.58, 38.56], [-4.77, 13.38, 38.38], [-6.59, 7.52, 38.31], [-3.76, 11.53, 38.31], [-2.76, 9.67, 38.24], [-3.97, 5.66, 38.06], [-6.11, 5.47, 38.06], [-8.68, 7.43, 37.99], [4.51, 8.67, 36.81], [-2.77, 12.52, 36.72], [-0.46, 10.32, 36.71], [-4.76, 10.66, 36.66], [1.68, 10.24, 36.56], [-3.96, 14.25, 36.56], [-4.25, 4.29, 36.46], [-6.0, 8.24, 36.41], [-5.99, 14.8, 36.4], [-0.74, 12.38, 36.31], [-8.81, 7.52, 35.13], [-3.57, 11.38, 35.06], [-0.21, 1.29, 35.06], [-5.85, 5.85, 34.89], [-6.59, 13.53, 34.81], [-0.94, 9.52, 34.81], [-4.51, 13.2, 34.74], [-6.79, 7.67, 34.56], [1.15, 9.76, 34.57], [-1.54, 11.53, 34.49], [-3.94, 14.66, 33.31], [-4.37, 4.24, 33.22], [-4.35, 10.83, 33.18], [-6.1, 14.78, 33.24], [-0.71, 0.8, 33.05], [-6.4, 4.82, 33.07], [-5.58, 8.4, 33.01], [-9.89, 8.75, 32.9], [-7.56, 6.51, 32.97], [2.11, 10.39, 32.82], [-1.7, 11.68, 31.29], [-6.37, 13.38, 31.69], [-4.22, 13.42, 31.67], [-7.62, 9.32, 31.44], [-3.88, 11.52, 31.23], [-6.58, 7.53, 31.3], [-5.54, 5.71, 31.3], [-1.18, 9.63, 31.16], [-0.35, 1.52, 31.01], [-5.93, 11.39, 31.03], [-6.61, 4.91, 29.85], [-5.54, 8.52, 29.75], [-5.98, 14.67, 30.29], [-7.84, 6.48, 30.13], [-4.11, 14.3, 29.53], [1.84, 10.3, 29.61], [-10.29, 8.09, 28.63], [-4.34, 12.37, 28.87], [0.41, 11.62, 28.84], [4.73, 8.3, 29.49]], "largest_force_eV_per_A": 0.056}, "notes_on_the_results": {"warnings": ["The joined cell has rearranged, moving an atom of O in Sc₂O₃ by 1.3 Å, and another search could end elsewhere."]}, "run_times": ["structure search with the learned potential PET-MAD and D3 (372 atoms): 1,128 s on 16 vCPUs (AMD EPYC).", "r²SCAN+rVV10 potentials and edges of a bulk crystal in our DFT code, 2 runs (4 to 40 atoms): 7 to 10 s each on 16 vCPUs (Intel Xeon).", "HSE06 band edges of a bulk crystal in our DFT code (4 atoms): 9 s on 16 vCPUs (AMD EPYC).", "HSE06 band edges of a bulk crystal in our DFT code (40 atoms): 41 s on 60 vCPUs (AMD EPYC).", "r²SCAN+rVV10 relaxation of a slab in our DFT code, 5 runs (132 to 372 atoms): 224 to 3,384 s each on 16 vCPUs (AMD EPYC).", "r²SCAN+rVV10 single point of a slab in our DFT code, 5 runs (132 to 372 atoms): 78 to 978 s each on 16 vCPUs (AMD EPYC, Intel Xeon)."]}